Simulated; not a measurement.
{"formula": "Ac(OH)3", "space_group": "P6_3/m", "property": "effective masses", "method": {"name": "r²SCAN without spin–orbit coupling or phonons, as the bare bands' conductivity masses, averaged over each edge's carriers at 300 K", "program": "The DFT code and BoltzTraP2 26.3.1", "known_error": "In our tests against HSE06 with spin–orbit coupling, r²SCAN's mean masses were 8% off for the electrons of 12 semiconductors and 13% off for the holes of nine, which were mostly too light."}, "notes": ["A carrier's mass is the harmonic mean over directions.", "The distance to the next band is the least at one k-point, among the states within 0.1 eV of the edge.", "Spin–orbit coupling on its heavy atoms can change the masses markedly.", "The remaining notes are on the crystal's structure and ground state.", "The gap in r²SCAN is typically 20 to 30% too narrow, by our tests."], "structure": {"cell": {"a": 6.736, "c": 4.01}, "sites": [["Ac", "2c", "1/3", "2/3", 0.25], ["O", "6h", 0.3906, 0.0819, 0.25], ["H", "6h", 0.2755, 0.1267, 0.25]], "relaxed_in": "r²SCAN", "starting_structure": "a guess, made by putting other elements into another crystal's structure, and relaxing or resizing it with learned potentials"}, "values": {"electron_mass_mₑ": 0.52, "electron_masses_by_direction_mₑ": {"in the ab plane": 0.54, "along c": 0.48}, "electron_density_of_states_mass_mₑ": 0.5, "effective_density_of_conduction_states_at_300_K_per_cm3": 9e+18, "conduction_bottom_at": "Γ", "distance_to_the_next_conduction_band_eV": 2.29, "hole_mass_mₑ": 1.3, "hole_masses_by_direction_mₑ": {"in the ab plane": 2.5, "along c": 0.67}, "hole_density_of_states_mass_mₑ": 1.5, "effective_density_of_valence_states_at_300_K_per_cm3": 4.5e+19, "valence_top_at": "Γ", "distance_to_the_next_valence_band_eV": 0.47}, "ground_state": {"method": "r²SCAN", "program": "dft", "energy_above_hull_meV_per_atom": 0, "magnetic_order": "none"}, "run_times": {"this_property": ["r²SCAN single point with band energies, 3 runs (14 atoms, 96 k-points): from 10 s (bands at 48 k-points) to 13 s (bands at 87 k-points) on 4 vCPUs (AMD EPYC), summing to 34 s.", "r²SCAN single point with band energies, 2 runs (14 atoms, 96 k-points, bands at 320 k-points): 11 to 12 s each on 16 vCPUs (AMD EPYC).", "BoltzTraP2, band interpolation and Boltzmann transport (14 atoms, 3 bands, 171 irreducible k-points): 4 s on 4 vCPUs (Intel Xeon).", "Together these used 8.7 vCPU-minutes."]}}